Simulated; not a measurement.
{"formula": "SrBe2Si2O7", "space_group": "Pmn2_1", "property": "effective masses", "method": {"name": "r²SCAN without spin–orbit coupling or phonons, as the bare bands' conductivity masses, averaged over each edge's carriers at 300 K", "program": "The DFT code and BoltzTraP2 26.3.1", "known_error": "We have no test on bands as narrow as its holes', whose masses depend strongly on the functional, and whose real carriers often hop as small polarons, while in our tests the electrons' masses of 12 semiconductors were 8% off HSE06's."}, "notes": ["A carrier's mass is the harmonic mean over directions.", "The distance to the next band is the least at one k-point, among the states within 0.1 eV of the edge.", "Coordinates of k are in the reciprocal axes of the conventional cell.", "The remaining notes are on the crystal's structure and ground state.", "The gap in r²SCAN is typically 20 to 30% too narrow, by our tests."], "structure": {"cell": {"a": 11.512, "b": 4.827, "c": 4.6}, "sites": [["Sr", "2a", 0, 0.1864, 0], ["Be", "4b", 0.2497, 0.8314, 0.0086], ["Si", "4b", 0.1273, 0.6718, 0.4956], ["O", "2a", 0, 0.788, 0.6118], ["O", "4b", 0.1309, 0.7257, 0.1503], ["O", "4b", 0.1345, 0.3469, 0.5725], ["O", "4b", 0.2272, 0.8589, 0.6537]], "relaxed_in": "r²SCAN", "starting_structure": "a guess, made by putting other elements into another crystal's structure, and relaxing or resizing it with learned potentials"}, "values": {"electron_mass_mₑ": 0.47, "electron_masses_by_direction_mₑ": {"along a": 0.45, "along b": 0.47, "along c": 0.49}, "electron_density_of_states_mass_mₑ": 0.46, "effective_density_of_conduction_states_at_300_K_per_cm3": 7.9e+18, "conduction_bottom_at": "Γ", "distance_to_the_next_conduction_band_eV": 1.19, "hole_mass_mₑ": 4.1, "hole_masses_by_direction_mₑ": {"along c": 2.8, "along a": 3.8, "along b": 8.6}, "hole_density_of_states_mass_mₑ": 6.5, "effective_density_of_valence_states_at_300_K_per_cm3": 4.2e+20, "valence_top_at": "zone-boundary point k = (0.5, 0.5, 0.5)", "distance_to_the_next_valence_band_eV": 0.0}, "ground_state": {"method": "r²SCAN", "program": "dft", "energy_above_hull_meV_per_atom": 0, "magnetic_order": "none"}, "notes_on_the_results": {"notes": ["Two bands meet at the valence top, to within 5 meV."]}, "run_times": {"this_property": ["r²SCAN single point with band energies, 5 runs (24 atoms, 40 k-points): from 9 s (bands at 48 k-points) to 61 s (bands at 320 k-points) on 16 vCPUs, summing to 2.5 min.", "r²SCAN single point with band energies, 2 runs (24 atoms, 40 k-points): 23 s (bands at 1 k-point) and 35 s (bands at 25 k-points) on 4 vCPUs (Intel Xeon).", "BoltzTraP2, band interpolation and Boltzmann transport (24 atoms, 6 bands, 507 irreducible k-points): 20 s on 4 vCPUs (AMD EPYC).", "Together these used 44 vCPU-minutes."]}}